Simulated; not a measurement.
{"material": "R-3c AlF₃(0001) on R3m MoS₂(0001)", "family": "junctions of semiconductors and insulators", "design": {"substrate": "MoS2 R3m", "film": "AlF3", "fit": 1}, "method": "One abrupt interface between two stoichiometric slabs in vacuum, at 0 K, with the film strained to the substrate. Indices are on the axes of each space group's standard setting. Each crystal was relaxed beforehand in r²SCAN+rVV10 in VASP. The learned potential PET-MAD ranked its faces and endings, and with D3 chose the arrangement, and but for magnetic metals and some other magnets set the film's thinning and inner displacements and each slab's far face, which DFT holds as they are. r²SCAN+rVV10 in our DFT code (PAW, 480 eV, dipole correction) relaxed up to 6 Å on each side of the interface, and the same atoms of each slab alone, for up to three pairs of endings. The values are those of the pair with the highest work of separation less the cost of its two cuts, which is the potential's less what the bare slabs gain in DFT. Band edges are those of the unstrained bulk crystals in HSE06, plus any spin–orbit shift from r²SCAN in VASP, lined up by the atoms' potentials in each slab's middle, and followed to the interface along any field there.", "check_against_measurements": {"summary": "The valence offsets were compared with published measurements on 103 pairs, whatever face was measured, and the conduction offsets on 40, many of them derived from measured gaps. They were 0.91 and 0.93 eV off (root mean square). Half of the valence offsets were within 0.38 eV, but 19 missed by over 1 eV, and the worst by 3.9 eV. Sorted afterwards, those with a face that is said to be made neutral by a partly filled plane, or with a warning of a field, did no better than predicting no change, and those with a gap of over 6 eV were about 1.2 eV off. The work and the dipole are unchecked. About a fifth of the library was added after this comparison: most of its magnets, ordered alloys and semimetals, every crystal of over 24 atoms, and those with Pr, Nd or a noble gas.", "properties": {"valence offset": {"bar": "missed, with a mean error in a change of 0.92 eV, against a bar of 0.35 and 1.76 for predicting no change", "least_change_taken_as_resolved": "0.95 eV"}, "conduction offset": {"bar": "missed, with a mean error in a change of 0.70 eV, against a bar of 0.35 and 1.42 for predicting no change", "least_change_taken_as_resolved": "0.95 eV"}}}, "known_limit": "Our DFT code often warns that a k-mesh, which is shifted off Γ, lacks the crystal's symmetry. For 107 bulk crystals with that warning, the HSE06 gaps were within 0.1 eV of VASP's. Its effect on the slabs is untested.", "warnings": ["Nothing tests how far the two crystals would react in time, or whether this interface could be grown. Other faces, endings or oxygen contents can give very different values."], "caution": "Some of these results are doubtful; see the notes after them.", "substrate": {"formula": "MoS2", "space_group": "R3m", "lattice_lengths_A": [3.178, 3.178, 18.608], "face": "(0001)", "cells_in_the_ending": 1, "outer_planes_before_relaxing": "S, Mo at 1.6 Å", "on_the_relaxed_bare_face": "each element's outermost atom lies at a depth of 0.0 Å for S and 1.6 Å for Mo", "hse06_gap_eV": 1.41, "r2scan_rvv10_gap_without_spin_orbit_coupling_eV": 1.02, "spin_orbit_coupling_included": true, "bare_ionisation_energy_eV": 5.74, "bare_electron_affinity_eV": 4.33}, "film": {"formula": "AlF3", "space_group": "R-3c", "lattice_lengths_A": [4.795, 4.795, 12.48], "face": "(0001)", "cells_in_the_ending": 2, "outer_planes_before_relaxing": "F₃, Al₂ at 1.0 Å, F₆ at 2.1 Å", "on_the_relaxed_bare_face": "each element's outermost atom lies at a depth of 0.0 Å for F and 1.4 Å for Al", "note": "The lattice lengths are the unstrained crystal's, and the bare levels the strained film's.", "hse06_gap_eV": 10.75, "r2scan_rvv10_gap_without_spin_orbit_coupling_eV": 9.22, "spin_orbit_coupling_included": false, "bare_ionisation_energy_eV": 14.49, "bare_electron_affinity_eV": 3.75}, "fit": "4 cells of AlF₃(0001) on 9 of MoS₂(0001), with [2-1-10] along [1-210], in 78.7 Å² and 252 atoms; the film is strained by −0.6% and −0.6% in the plane and +0.2% along its normal", "values": {"valence_offset_eV": -8.76, "conduction_offset_eV": 0.58, "work_of_separation_J_per_m2": 0.18, "shortest_distance_across_A": 2.94, "interface_dipole_eV": -0.0, "alignment": "straddling (type I), with the lower conduction edge in MoS₂ and the higher valence edge in MoS₂"}, "standard_errors": {}, "definitions": {"valence_offset_eV": "The film's valence edge less the substrate's.", "conduction_offset_eV": "The film's conduction edge less the substrate's.", "work_of_separation_J_per_m2": "The energy to part the interface into two relaxed slabs, with the film still strained.", "shortest_distance_across_A": "The shortest distance between an atom of the substrate and one of the film.", "interface_dipole_eV": "How far joining raises the film's levels against the substrate's, from where a common vacuum level puts them."}, "search": ["the learned potential PET-MAD, with D3's dispersion, relaxed 32 placings of 2 pairs of endings, and has a work of separation of 0.27 J/m² for this one", "MoS₂ ends, before relaxing and in one cell of its face, in S, Mo at 1.6 Å", "AlF₃(0001) is made neutral by a partly filled outer plane, and ends, before relaxing and in 2 cells of its face, in F₃, Al₂ at 1.0 Å, F₆ at 2.1 Å"], "other_endings": ["in the same DFT with AlF₃ ending in F, Al at 1.0 Å, F₅ at 2.1 Å, which ranks 0.02 J/m² behind: valence offset −7.76 eV, conduction offset +1.58 eV, dipole −0.11 eV and work of separation 0.10 J/m², with a bare ionisation energy of 13.38 eV for AlF₃ and F–S nearest across (its joined cell's furthest atom, of F, moved 1.52 Å; less sure, for a rearranged joined cell and a rearranged bare slab)"], "bonding": "shortest distance across 2.94 Å (F–S, the film's atom first); contacts within 1.17 times their covalent radii and 0.7 Å of both atoms' shortest: none", "structure": {"cell_A": [[9.533, 0.0, 0.0], [-4.766, 8.256, 0.0], [0.0, 0.0, 57.6]], "symbols": "S Mo S S Mo S S Mo S S Mo S S Mo S S Mo S S Mo S S Mo S S Mo S S Mo S S Mo S S Mo S S Mo S S Mo S S Mo S S Mo S S Mo S S Mo S S Mo S S Mo S S Mo S S Mo S S Mo S S Mo S S Mo S S Mo S S Mo S S Mo S S Mo S S Mo S S Mo S S Mo S S Mo S S Mo S S Mo S S Mo S F F F Al Al F F F F F F Al Al F F F F F F Al Al F F F F F F Al Al F F F F F F Al Al F F F F F F Al Al F F F F F F Al Al F F F F F F Al Al F F F F F F Al Al F F F F F F Al Al F F F F F F Al Al F F F F F F Al Al F F F F F F Al Al F F F F F F Al Al F F F F F F Al Al F F F F F F Al Al F F F F F F Al Al F F F F F F Al Al F F F", "substrate_atoms": 108, "positions_from_the_learned_potential_A": [[1.59, 0.93, 6.95], [1.59, 2.76, 8.5], [1.59, 0.93, 10.06], [-0.0, 0.0, 13.09], [-0.0, 1.83, 14.65], [0.0, 0.0, 16.2], [-0.0, 1.83, 19.29], [1.59, 0.92, 20.85], [0.0, 1.83, 22.4], [1.6, 0.9, 25.42], [1.6, 2.73, 26.98], [1.6, 0.89, 28.52], [-0.0, 3.68, 6.95], [-0.0, 5.51, 8.5], [-0.0, 3.68, 10.06], [-1.59, 2.75, 13.09], [-1.59, 4.59, 14.65], [-1.59, 2.75, 16.2], [-1.59, 4.59, 19.29], [-0.0, 3.67, 20.85], [-1.59, 4.59, 22.4], [0.01, 3.65, 25.43], [0.01, 5.49, 26.98], [0.01, 3.65, 28.54], [-1.59, 6.43, 6.95], [3.18, 0.01, 8.5], [-1.59, 6.43, 10.06], [-3.18, 5.5, 13.09], [-3.18, 7.34, 14.65], [-3.18, 5.5, 16.2], [-3.18, 7.34, 19.29], [-1.59, 6.42, 20.85], [-3.18, 7.34, 22.4], [-1.58, 6.4, 25.42], [-1.57, 8.23, 26.97], [-1.58, 6.4, 28.53], [4.76, 0.93, 6.95], [4.76, 2.76, 8.5], [4.76, 0.93, 10.06], [3.18, 0.0, 13.09], [3.18, 1.83, 14.65], [3.18, 0.0, 16.2], [3.18, 1.83, 19.29], [4.77, 0.92, 20.85], [3.18, 1.83, 22.4], [4.78, 0.9, 25.4], [4.78, 2.72, 26.97], [4.8, 0.89, 28.51], [3.18, 3.68, 6.95], [3.18, 5.51, 8.5], [3.18, 3.68, 10.06], [1.59, 2.75, 13.09], [1.59, 4.59, 14.65], [1.59, 2.75, 16.2], [1.59, 4.59, 19.29], [3.18, 3.67, 20.85], [1.59, 4.59, 22.4], [3.19, 3.64, 25.42], [3.18, 5.48, 26.97], [3.19, 3.65, 28.52], [1.59, 6.43, 6.95], [6.35, 0.01, 8.5], [1.59, 6.43, 10.06], [-0.0, 5.5, 13.09], [-0.0, 7.34, 14.65], [0.0, 5.5, 16.2], [-0.0, 7.34, 19.29], [1.59, 6.42, 20.85], [0.0, 7.34, 22.4], [1.6, 6.4, 25.41], [1.6, 8.23, 26.95], [1.6, 6.41, 28.52], [7.94, 0.93, 6.95], [-1.59, 2.76, 8.5], [7.94, 0.93, 10.06], [6.36, 0.0, 13.09], [6.36, 1.83, 14.65], [6.36, 0.0, 16.2], [6.36, 1.83, 19.29], [7.94, 0.92, 20.85], [6.36, 1.83, 22.4], [7.95, 0.9, 25.41], [7.95, 2.72, 26.98], [7.94, 0.89, 28.52], [6.35, 3.68, 6.95], [-3.18, 5.51, 8.5], [6.35, 3.68, 10.06], [4.77, 2.75, 13.09], [4.77, 4.59, 14.65], [4.77, 2.75, 16.2], [4.77, 4.59, 19.29], [6.36, 3.67, 20.85], [4.77, 4.59, 22.4], [6.37, 3.65, 25.42], [6.36, 5.48, 26.98], [6.37, 3.65, 28.53], [4.76, 6.43, 6.95], [-0.0, 0.01, 8.5], [4.76, 6.43, 10.06], [3.18, 5.5, 13.09], [3.18, 7.34, 14.65], [3.18, 5.5, 16.2], [3.18, 7.34, 19.29], [4.77, 6.42, 20.85], [3.18, 7.34, 22.4], [4.78, 6.4, 25.41], [4.77, 8.24, 26.97], [4.77, 6.41, 28.52], [3.65, 7.06, 50.65], [7.75, 2.63, 50.08], [5.12, 2.9, 50.46], [3.68, 7.01, 49.03], [6.29, 2.84, 49.29], [6.59, 1.43, 48.2], [6.98, 4.09, 48.15], [-0.12, 3.12, 48.09], [1.88, 1.46, 48.24], [4.71, 8.16, 48.25], [4.74, 3.09, 48.05], [6.03, 0.16, 47.11], [1.39, 0.08, 47.12], [-1.57, 2.89, 46.07], [7.52, 0.4, 46.07], [5.16, 1.29, 46.04], [-3.98, 7.02, 46.05], [2.77, 0.4, 46.03], [0.39, 1.25, 46.12], [8.48, 1.51, 45.03], [3.71, 1.53, 45.0], [6.6, 4.27, 43.96], [4.65, 2.64, 43.96], [7.04, 1.77, 43.96], [8.98, 0.14, 43.96], [-0.12, 2.64, 43.96], [2.27, 1.77, 43.96], [6.1, 2.9, 42.92], [3.71, 7.02, 42.92], [5.59, 1.52, 41.88], [7.54, 3.15, 41.88], [5.16, 4.02, 41.88], [0.83, 1.52, 41.88], [5.16, 7.28, 41.88], [2.77, 8.15, 41.88], [6.1, 0.14, 40.84], [1.33, 0.14, 40.84], [-2.93, 7.02, 39.79], [2.27, 1.27, 39.79], [-2.5, 4.52, 39.79], [-0.55, 2.9, 39.79], [7.03, 1.27, 39.79], [-0.11, 0.39, 39.79], [3.71, 1.52, 38.75], [8.48, 1.52, 38.75], [5.59, 4.27, 37.71], [5.16, 1.77, 37.71], [5.16, 6.77, 37.71], [7.98, 0.14, 37.71], [0.39, 1.77, 37.71], [7.54, 2.64, 37.71], [6.09, 2.9, 36.68], [3.71, 7.02, 36.71], [1.89, 1.53, 35.62], [4.63, 8.16, 35.65], [4.64, 3.16, 35.57], [6.6, 1.53, 35.59], [7.04, 4.02, 35.59], [-0.12, 3.11, 35.65], [1.26, 0.2, 34.61], [6.15, 0.11, 34.59], [-4.02, 7.08, 33.47], [2.7, 0.34, 33.45], [0.33, 1.34, 33.63], [-1.53, 2.98, 33.46], [7.6, 0.33, 33.52], [5.18, 1.28, 33.52], [6.12, 5.65, 32.73], [8.35, 1.55, 32.43], [-0.05, 1.28, 31.24], [6.15, 5.64, 31.11], [6.95, 1.8, 31.53], [1.27, 2.93, 50.65], [0.6, 6.76, 50.08], [-2.03, 7.03, 50.46], [1.29, 2.88, 49.03], [-0.86, 6.96, 49.29], [-0.56, 5.56, 48.2], [-0.17, 8.22, 48.15], [2.26, 7.25, 48.09], [4.26, 5.58, 48.24], [2.33, 4.04, 48.25], [-2.41, 7.22, 48.05], [-1.12, 4.29, 47.11], [3.78, 4.21, 47.12], [0.82, 7.02, 46.07], [0.37, 4.53, 46.07], [-1.99, 5.42, 46.04], [3.17, 2.89, 46.05], [5.15, 4.53, 46.03], [2.77, 5.37, 46.12], [1.33, 5.64, 45.03], [6.09, 5.65, 45.0], [4.22, 0.14, 43.96], [-2.5, 6.77, 43.96], [-0.11, 5.9, 43.96], [1.83, 4.27, 43.96], [2.27, 6.77, 43.96], [4.65, 5.9, 43.96], [-1.05, 7.02, 42.92], [1.33, 2.9, 42.92], [-1.56, 5.65, 41.88], [0.39, 7.28, 41.88], [-1.99, 8.15, 41.88], [3.21, 5.65, 41.88], [2.78, 3.15, 41.88], [0.39, 4.02, 41.88], [-1.05, 4.27, 40.84], [3.71, 4.27, 40.84], [4.22, 2.9, 39.79], [4.65, 5.4, 39.79], [4.65, 0.39, 39.79], [1.83, 7.02, 39.79], [-0.12, 5.4, 39.79], [2.27, 4.52, 39.79], [6.1, 5.65, 38.75], [1.33, 5.65, 38.75], [3.21, 0.14, 37.71], [-1.99, 5.9, 37.71], [2.77, 2.64, 37.71], [0.83, 4.27, 37.71], [2.78, 5.9, 37.71], [0.39, 6.77, 37.71], [-1.05, 7.03, 36.68], [1.33, 2.89, 36.71], [4.28, 5.67, 35.62], [2.25, 4.04, 35.66], [-2.51, 7.28, 35.57], [-0.53, 5.65, 35.61], [-0.11, 8.14, 35.58], [2.27, 7.25, 35.64], [3.65, 4.34, 34.62], [-0.99, 4.24, 34.61], [3.12, 2.96, 33.52], [5.09, 4.46, 33.44], [2.74, 5.48, 33.63], [0.88, 7.07, 33.45], [0.46, 4.44, 33.55], [-1.94, 5.43, 33.55], [3.69, 1.55, 32.73], [1.23, 5.61, 32.44], [2.3, 5.06, 31.29], [3.6, 1.61, 31.11], [-0.14, 5.94, 31.51]], "relaxed_positions_A": [[1.59, 0.93, 6.95], [1.59, 2.76, 8.5], [1.59, 0.93, 10.06], [0.0, 0.0, 13.09], [0.0, 1.83, 14.65], [0.0, 0.0, 16.2], [0.0, 1.83, 19.29], [1.59, 0.92, 20.85], [0.0, 1.83, 22.4], [1.6, 0.9, 25.44], [1.6, 2.73, 27.01], [1.6, 0.89, 28.55], [-0.0, 3.68, 6.95], [-0.0, 5.51, 8.5], [-0.0, 3.68, 10.06], [-1.59, 2.75, 13.09], [-1.59, 4.59, 14.65], [-1.59, 2.75, 16.2], [-1.59, 4.59, 19.29], [0.0, 3.67, 20.85], [-1.59, 4.59, 22.4], [0.01, 3.65, 25.46], [0.01, 5.48, 27.01], [0.01, 3.65, 28.56], [-1.59, 6.43, 6.95], [3.18, 0.01, 8.5], [-1.59, 6.43, 10.06], [-3.18, 5.5, 13.09], [-3.18, 7.34, 14.65], [-3.18, 5.5, 16.2], [-3.18, 7.34, 19.29], [-1.59, 6.42, 20.85], [-3.18, 7.34, 22.4], [-1.58, 6.39, 25.45], [-1.58, 8.23, 26.99], [-1.58, 6.4, 28.55], [4.76, 0.93, 6.95], [4.76, 2.76, 8.5], [4.76, 0.93, 10.06], [3.18, 0.0, 13.09], [3.18, 1.83, 14.65], [3.18, 0.0, 16.2], [3.18, 1.83, 19.29], [4.77, 0.92, 20.85], [3.18, 1.83, 22.4], [4.77, 0.89, 25.43], [4.78, 2.73, 27.0], [4.79, 0.88, 28.53], [3.18, 3.68, 6.95], [3.18, 5.51, 8.5], [3.18, 3.68, 10.06], [1.59, 2.75, 13.09], [1.59, 4.59, 14.65], [1.59, 2.75, 16.2], [1.59, 4.59, 19.29], [3.18, 3.67, 20.85], [1.59, 4.59, 22.4], [3.18, 3.64, 25.45], [3.18, 5.48, 27.0], [3.19, 3.65, 28.55], [1.59, 6.43, 6.95], [6.35, 0.01, 8.5], [1.59, 6.43, 10.06], [0.0, 5.5, 13.09], [0.0, 7.34, 14.65], [0.0, 5.5, 16.2], [0.0, 7.34, 19.29], [1.59, 6.42, 20.85], [0.0, 7.34, 22.4], [1.59, 6.39, 25.44], [1.6, 8.23, 26.98], [1.6, 6.41, 28.55], [7.94, 0.93, 6.95], [-1.59, 2.76, 8.5], [7.94, 0.93, 10.06], [6.36, 0.0, 13.09], [6.36, 1.83, 14.65], [6.36, 0.0, 16.2], [6.36, 1.83, 19.29], [7.94, 0.92, 20.85], [6.36, 1.83, 22.4], [7.96, 0.9, 25.44], [7.95, 2.73, 27.0], [7.95, 0.89, 28.54], [6.35, 3.68, 6.95], [-3.18, 5.51, 8.5], [6.35, 3.68, 10.06], [4.77, 2.75, 13.09], [4.77, 4.59, 14.65], [4.77, 2.75, 16.2], [4.77, 4.59, 19.29], [6.36, 3.67, 20.85], [4.77, 4.59, 22.4], [6.36, 3.65, 25.45], [6.36, 5.48, 27.0], [6.36, 3.64, 28.56], [4.76, 6.43, 6.95], [-0.0, 0.01, 8.5], [4.76, 6.43, 10.06], [3.18, 5.5, 13.09], [3.18, 7.34, 14.65], [3.18, 5.5, 16.2], [3.18, 7.34, 19.29], [4.77, 6.42, 20.85], [3.18, 7.34, 22.4], [4.77, 6.4, 25.44], [4.78, 8.23, 26.99], [4.76, 6.4, 28.55], [3.66, 7.07, 50.68], [7.76, 2.64, 50.11], [5.13, 2.92, 50.49], [3.68, 7.02, 49.06], [6.29, 2.85, 49.32], [6.59, 1.44, 48.24], [6.98, 4.1, 48.18], [-0.12, 3.13, 48.12], [1.88, 1.47, 48.27], [4.71, 8.18, 48.28], [4.74, 3.1, 48.08], [6.04, 0.17, 47.14], [1.39, 0.09, 47.15], [-1.57, 2.9, 46.1], [7.52, 0.41, 46.1], [5.16, 1.3, 46.07], [-3.98, 7.03, 46.09], [2.77, 0.41, 46.06], [0.39, 1.26, 46.15], [8.48, 1.53, 45.06], [3.71, 1.54, 45.03], [6.6, 4.28, 43.99], [4.65, 2.66, 43.99], [7.04, 1.78, 43.99], [8.98, 0.16, 43.99], [-0.11, 2.66, 43.99], [2.27, 1.78, 43.99], [6.1, 2.91, 42.95], [3.71, 7.04, 42.95], [5.59, 1.53, 41.91], [7.54, 3.16, 41.91], [5.16, 4.03, 41.91], [0.83, 1.53, 41.91], [5.16, 7.29, 41.91], [2.77, 8.16, 41.91], [6.1, 0.16, 40.87], [1.33, 0.16, 40.87], [-2.93, 7.04, 39.82], [2.27, 1.28, 39.82], [-2.49, 4.53, 39.82], [-0.55, 2.91, 39.82], [7.04, 1.28, 39.82], [-0.11, 0.41, 39.82], [3.71, 1.53, 38.78], [8.48, 1.53, 38.78], [5.59, 4.28, 37.74], [5.16, 1.78, 37.74], [5.16, 6.78, 37.74], [7.98, 0.15, 37.74], [0.39, 1.78, 37.74], [7.54, 2.66, 37.74], [6.09, 2.91, 36.68], [3.72, 7.03, 36.71], [1.89, 1.54, 35.67], [4.65, 8.16, 35.68], [4.65, 3.19, 35.61], [6.59, 1.53, 35.64], [7.05, 4.02, 35.63], [-0.12, 3.13, 35.69], [1.27, 0.23, 34.61], [6.15, 0.12, 34.59], [-3.98, 7.1, 33.5], [2.71, 0.39, 33.48], [0.34, 1.38, 33.69], [-1.51, 2.99, 33.49], [7.61, 0.35, 33.59], [5.16, 1.27, 33.56], [6.13, 5.68, 32.71], [8.31, 1.54, 32.44], [-0.1, 1.05, 31.33], [6.17, 5.62, 31.11], [6.88, 1.83, 31.62], [1.27, 2.94, 50.68], [0.61, 6.77, 50.11], [-2.02, 7.04, 50.49], [1.3, 2.89, 49.06], [-0.86, 6.98, 49.32], [-0.56, 5.57, 48.24], [-0.17, 8.23, 48.18], [2.27, 7.26, 48.12], [4.26, 5.6, 48.27], [2.33, 4.05, 48.28], [-2.41, 7.23, 48.08], [-1.11, 4.3, 47.14], [3.78, 4.22, 47.15], [0.82, 7.03, 46.1], [0.37, 4.54, 46.1], [-1.99, 5.43, 46.07], [3.17, 2.91, 46.09], [5.15, 4.54, 46.06], [2.78, 5.39, 46.15], [1.34, 5.65, 45.06], [6.1, 5.67, 45.03], [4.22, 0.16, 43.99], [-2.5, 6.78, 43.99], [-0.11, 5.91, 43.99], [1.84, 4.28, 43.99], [2.27, 6.78, 43.99], [4.66, 5.91, 43.99], [-1.05, 7.04, 42.95], [1.33, 2.91, 42.95], [-1.56, 5.66, 41.91], [0.39, 7.29, 41.91], [-1.99, 8.16, 41.91], [3.21, 5.66, 41.91], [2.78, 3.16, 41.91], [0.39, 4.03, 41.91], [-1.05, 4.28, 40.87], [3.72, 4.28, 40.87], [4.22, 2.91, 39.82], [4.65, 5.41, 39.82], [4.66, 0.41, 39.82], [1.84, 7.04, 39.82], [-0.11, 5.41, 39.82], [2.27, 4.53, 39.82], [6.1, 5.66, 38.78], [1.33, 5.66, 38.78], [3.21, 0.15, 37.74], [-1.99, 5.91, 37.74], [2.77, 2.66, 37.74], [0.83, 4.28, 37.74], [2.78, 5.91, 37.74], [0.39, 6.78, 37.74], [-1.06, 7.04, 36.68], [1.34, 2.9, 36.71], [4.28, 5.67, 35.67], [2.27, 4.04, 35.69], [-2.5, 7.32, 35.6], [-0.54, 5.65, 35.66], [-0.1, 8.14, 35.62], [2.27, 7.27, 35.69], [3.66, 4.36, 34.61], [-0.99, 4.25, 34.61], [3.15, 2.98, 33.54], [5.11, 4.52, 33.49], [2.74, 5.52, 33.68], [0.9, 7.08, 33.5], [0.47, 4.47, 33.62], [-1.96, 5.44, 33.6], [3.7, 1.57, 32.7], [1.19, 5.61, 32.45], [2.27, 4.95, 31.38], [3.58, 1.64, 31.1], [-0.21, 5.95, 31.61]], "largest_force_eV_per_A": 0.052}, "notes_on_the_results": {"warnings": ["AlF₃'s bare levels, and so the dipole, are those of its partly filled plane, and may be far from a real surface's. So may the line-up, where the crystals hardly bond.", "The joined cell has rearranged, moving an atom of F in AlF₃ by 1.8 Å, and another search could end elsewhere.", "Alone, the slab of AlF₃ has rearranged, moving an atom of F by 1.7 Å, much as in the joined cell. Its bare levels are that slab's, and the work is measured against it."]}, "run_times": ["structure search with the learned potential PET-MAD and D3 (252 atoms): 1,283 s on 16 vCPUs (AMD EPYC).", "r²SCAN+rVV10 potentials and edges of a bulk crystal in our DFT code, 2 runs (3 to 8 atoms): 9 s each on 16 vCPUs (AMD EPYC).", "HSE06 band edges of a bulk crystal in our DFT code, 2 runs (3 to 8 atoms): 10 to 17 s each on 16 vCPUs (AMD EPYC, Intel Xeon).", "r²SCAN+rVV10 relaxation of a slab in our DFT code, 5 runs (108 to 252 atoms): 39 to 1,024 s each on 16 vCPUs (AMD EPYC, Intel Xeon).", "r²SCAN+rVV10 single point of a slab in our DFT code, 2 runs (252 atoms): 383 to 466 s each on 60 vCPUs (AMD EPYC).", "r²SCAN+rVV10 single point of a slab in our DFT code, 3 runs (108 to 144 atoms): 88 to 132 s each on 16 vCPUs (AMD EPYC)."]}